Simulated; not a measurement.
{"material": "R-3m KPrO₂(0001) on I4/mmm La₂O₂Te(101)", "family": "junctions of semiconductors and insulators", "design": {"substrate": "La2O2Te", "film": "KPrO2", "fit": 1}, "method": "One abrupt interface between two stoichiometric slabs in vacuum, at 0 K, with the film strained to the substrate. Indices are on the axes of each space group's standard setting. Each crystal was relaxed beforehand in r²SCAN+rVV10 in VASP. The learned potential PET-MAD ranked its faces and endings, and with D3 chose the arrangement, and but for magnetic metals and some other magnets set the film's thinning and inner displacements and each slab's far face, which DFT holds as they are. r²SCAN+rVV10 in our DFT code (PAW, 480 eV, dipole correction) relaxed up to 6 Å on each side of the interface, and the same atoms of each slab alone, for up to three pairs of endings. The values are those of the pair with the highest work of separation less the cost of its two cuts, which is the potential's less what the bare slabs gain in DFT. Band edges are those of the unstrained bulk crystals in HSE06, plus any spin–orbit shift from r²SCAN in VASP, lined up by the atoms' potentials in each slab's middle, and followed to the interface along any field there.", "check_against_measurements": {"summary": "The valence offsets were compared with published measurements on 103 pairs, whatever face was measured, and the conduction offsets on 40, many of them derived from measured gaps. They were 0.91 and 0.93 eV off (root mean square). Half of the valence offsets were within 0.38 eV, but 19 missed by over 1 eV, and the worst by 3.9 eV. Sorted afterwards, those with a face that is said to be made neutral by a partly filled plane, or with a warning of a field, did no better than predicting no change, and those with a gap of over 6 eV were about 1.2 eV off. The work and the dipole are unchecked. About a fifth of the library was added after this comparison: most of its magnets, ordered alloys and semimetals, every crystal of over 24 atoms, and those with Pr, Nd or a noble gas.", "properties": {"valence offset": {"bar": "missed, with a mean error in a change of 0.92 eV, against a bar of 0.35 and 1.76 for predicting no change", "least_change_taken_as_resolved": "0.95 eV"}, "conduction offset": {"bar": "missed, with a mean error in a change of 0.70 eV, against a bar of 0.35 and 1.42 for predicting no change", "least_change_taken_as_resolved": "0.95 eV"}}}, "known_limit": "Our DFT code often warns that a k-mesh, which is shifted off Γ, lacks the crystal's symmetry. For 107 bulk crystals with that warning, the HSE06 gaps were within 0.1 eV of VASP's. Its effect on the slabs is untested.", "warnings": ["The 4f electrons of Pr are held in the core, as for a trivalent atom, by pslibrary's PAW files with an added f projector that was set by agreement with VASP.", "In real KPrO₂, 4f levels can lie inside this gap, which may then be narrower by over 1 eV, with a higher valence edge, and neither code has them.", "Nothing tests how far the two crystals would react in time, or whether this interface could be grown. Other faces, endings or oxygen contents can give very different values."], "caution": "Some of these results are doubtful; see the notes after them.", "substrate": {"formula": "La2O2Te", "space_group": "I4/mmm", "lattice_lengths_A": [4.113, 4.113, 13.07], "face": "(101)", "cells_in_the_ending": 1, "outer_planes_before_relaxing": "La, O at 0.4 Å, Te at 1.3 Å, O at 2.3 Å", "on_the_relaxed_bare_face": "each element's outermost atom lies at a depth of 0.0 Å for La, 0.1 Å for O and 1.1 Å for Te", "hse06_gap_eV": 2.62, "r2scan_rvv10_gap_without_spin_orbit_coupling_eV": 2.46, "spin_orbit_coupling_included": true, "bare_ionisation_energy_eV": 2.98, "bare_electron_affinity_eV": 0.37}, "film": {"formula": "KPrO2", "space_group": "R-3m", "lattice_lengths_A": [3.647, 3.647, 18.618], "face": "(0001)", "cells_in_the_ending": 2, "outer_planes_before_relaxing": "K, O₂ at 1.9 Å", "on_the_relaxed_bare_face": "each element's outermost atom lies at a depth of 0.0 Å for K, 1.5 Å for O and 2.7 Å for Pr", "note": "The lattice lengths are the unstrained crystal's, and the bare levels the strained film's.", "hse06_gap_eV": 5.02, "r2scan_rvv10_gap_without_spin_orbit_coupling_eV": 4.01, "spin_orbit_coupling_included": true, "bare_ionisation_energy_eV": 2.49, "bare_electron_affinity_eV": -2.53}, "fit": "10 cells of KPrO₂(0001) on 4 of La₂O₂Te(101), with [1-210] along [1-1-1], in 112.7 Å² and 220 atoms; the film is strained by +1.1% and −3.2% in the plane and +0.9% along its normal", "values": {"valence_offset_eV": -2.44, "conduction_offset_eV": -0.04, "work_of_separation_J_per_m2": 1.06, "shortest_distance_across_A": 2.49, "interface_dipole_eV": -2.94, "alignment": "between types I and II, as the two conduction edges are nearly level"}, "standard_errors": {"valence_offset_eV": 0.09, "conduction_offset_eV": 0.09, "interface_dipole_eV": 0.09}, "definitions": {"valence_offset_eV": "The film's valence edge less the substrate's.", "conduction_offset_eV": "The film's conduction edge less the substrate's.", "work_of_separation_J_per_m2": "The energy to part the interface into two relaxed slabs, with the film still strained.", "shortest_distance_across_A": "The shortest distance between an atom of the substrate and one of the film.", "interface_dipole_eV": "How far joining raises the film's levels against the substrate's, from where a common vacuum level puts them.", "standard_errors": "Rough allowances for tied endings, a field in a slab, charge in r²SCAN's bands or a semimetal's gap on the k-mesh. They aren't statistical, and leave out the method's own error."}, "search": ["the learned potential PET-MAD, with D3's dispersion, relaxed 32 placings, and has a work of separation of 1.01 J/m² for this one", "La₂O₂Te ends, before relaxing and in one cell of its face, in La, O at 0.4 Å, Te at 1.3 Å, O at 2.3 Å", "KPrO₂(0001) is made neutral by a partly filled outer plane, and ends, before relaxing and in 2 cells of its face, in K, O₂ at 1.9 Å", "the potential has no spin, and was given La in place of Pr"], "other_endings": [], "bonding": "shortest distance across 2.49 Å (O–La, the film's atom first); contacts within 1.17 times their covalent radii and 0.7 Å of both atoms' shortest: O–La 3.5 per nm² at 2.49–2.84 Å, K–O 5.3 per nm² at 2.53–3.05 Å, K–La 1.8 per nm² at 3.04–3.43 Å, K–Te 4.4 per nm² at 3.11–3.67 Å", "structure": {"cell_A": [[2.056, 6.851, 0.0], [-14.396, 6.851, 0.0], [0.0, 0.0, 51.2]], "symbols": "La O Te O La La O Te O La La O Te O La La O Te O La La O Te O La La O Te O La La O Te O La La O Te O La La O Te O La La O Te O La La O Te O La La O Te O La La O Te O La La O Te O La La O Te O La La O Te O La La O Te O La La O Te O La La O Te O La La O Te O La K O O Pr Pr O O K K O O Pr Pr O O K K O O Pr Pr O O K K O O Pr Pr O O K K O O Pr Pr O O K K O O Pr Pr O O K K O O Pr Pr O O K K O O Pr Pr O O K K O O Pr Pr O O K K O O Pr Pr O O K K O O Pr Pr O O K K O O Pr Pr O O K K O O Pr Pr O O K K O O Pr Pr O O K K O O Pr Pr O O K", "substrate_atoms": 100, "positions_from_the_learned_potential_A": [[-10.28, 7.26, 6.88], [-8.23, 8.26, 7.02], [-10.28, 11.66, 7.94], [-10.28, 7.98, 8.98], [-8.23, 9.15, 9.23], [-10.28, 6.24, 10.62], [-8.23, 7.43, 10.92], [-10.28, 10.55, 11.89], [-10.28, 6.82, 12.87], [-8.23, 7.96, 13.23], [-10.28, 5.06, 14.47], [-12.34, 6.2, 14.83], [-10.28, 9.32, 15.81], [-10.28, 5.59, 16.79], [-12.34, 6.73, 17.15], [-8.23, 10.68, 18.4], [-10.28, 11.82, 18.76], [-10.28, 8.09, 19.74], [-8.22, 11.22, 20.71], [-10.29, 12.39, 21.03], [-8.2, 9.58, 22.39], [-10.25, 10.66, 22.69], [-10.37, 6.89, 23.46], [-8.16, 10.35, 24.72], [-10.29, 11.44, 24.94], [-6.17, 7.26, 6.88], [-4.11, 8.26, 7.02], [-8.23, 4.81, 7.94], [-6.17, 7.98, 8.98], [-4.11, 9.15, 9.23], [-6.17, 6.24, 10.62], [-4.11, 7.43, 10.92], [-6.17, 10.55, 11.89], [-6.17, 6.82, 12.87], [-4.11, 7.96, 13.23], [-6.17, 5.06, 14.47], [-8.23, 6.2, 14.83], [-6.17, 9.32, 15.81], [-6.17, 5.59, 16.79], [-8.23, 6.73, 17.15], [-6.17, 3.83, 18.4], [-8.23, 4.97, 18.76], [-6.17, 8.09, 19.74], [-6.17, 4.35, 20.72], [-8.22, 5.56, 21.01], [-4.15, 9.55, 22.41], [-6.17, 10.71, 22.69], [-6.13, 6.84, 23.52], [-6.26, 3.4, 24.79], [-8.27, 4.78, 24.9], [-0.0, 0.4, 6.88], [-12.34, 8.26, 7.02], [0.0, 4.81, 7.94], [0.0, 1.13, 8.98], [-12.34, 9.15, 9.23], [-12.34, 13.09, 10.62], [-12.34, 7.43, 10.92], [-0.0, 3.7, 11.89], [-12.34, 13.67, 12.87], [-12.34, 7.96, 13.23], [-12.34, 11.91, 14.47], [-0.0, 6.2, 14.83], [0.0, 2.47, 15.81], [-12.34, 12.44, 16.79], [0.0, 6.73, 17.15], [-12.34, 10.68, 18.4], [-0.0, 4.97, 18.76], [0.0, 1.23, 19.74], [-12.33, 11.2, 20.71], [-0.0, 5.51, 21.05], [-12.31, 9.53, 22.37], [0.01, 3.76, 22.73], [1.98, 6.82, 23.53], [-12.26, 10.27, 24.65], [0.01, 4.38, 25.0], [-2.06, 7.26, 6.88], [-2.06, 1.4, 7.02], [-4.11, 4.81, 7.94], [-2.06, 7.98, 8.98], [-2.06, 2.3, 9.23], [-2.06, 6.24, 10.62], [-0.0, 7.43, 10.92], [-4.11, 3.7, 11.89], [-2.06, 6.82, 12.87], [-2.06, 1.11, 13.23], [-2.06, 5.06, 14.47], [-4.11, 6.2, 14.83], [-4.11, 2.47, 15.81], [-2.06, 5.59, 16.79], [-4.11, 6.73, 17.15], [-2.06, 3.83, 18.4], [-4.11, 4.97, 18.76], [-2.06, 8.09, 19.74], [-2.07, 4.34, 20.72], [-4.11, 5.51, 21.05], [-2.08, 2.68, 22.41], [-4.17, 3.8, 22.76], [-1.99, 6.79, 23.45], [-2.07, 3.4, 24.69], [-4.2, 4.38, 25.05], [-1.12, 4.37, 44.32], [0.2, 5.57, 42.52], [-0.69, 2.28, 42.73], [-2.76, 2.9, 41.55], [0.74, 3.59, 41.29], [-1.27, 4.25, 40.11], [-12.08, 11.86, 40.21], [-0.75, 2.23, 38.28], [0.28, 5.65, 38.28], [0.74, 3.59, 36.39], [-2.75, 2.9, 36.39], [-12.13, 11.82, 35.15], [-1.23, 4.28, 35.15], [-0.74, 2.24, 33.92], [0.29, 5.67, 33.92], [-2.74, 2.91, 32.02], [0.76, 3.6, 32.02], [-1.2, 4.32, 30.14], [-12.13, 11.77, 30.08], [0.28, 5.71, 28.83], [-0.74, 2.3, 28.9], [-2.8, 2.95, 27.78], [0.62, 3.68, 27.43], [-2.13, 1.15, 25.96], [-3.59, 7.11, 44.32], [-2.27, 8.31, 42.52], [-3.16, 5.02, 42.73], [-5.23, 5.64, 41.55], [-1.72, 6.33, 41.29], [-3.74, 6.99, 40.11], [-0.16, 7.75, 40.21], [-3.22, 4.97, 38.28], [-2.19, 8.4, 38.28], [-1.72, 6.33, 36.39], [-5.22, 5.64, 36.39], [-0.2, 7.71, 35.15], [-3.7, 7.02, 35.15], [-3.21, 4.98, 33.92], [-2.18, 8.41, 33.92], [-5.21, 5.65, 32.02], [-1.71, 6.34, 32.02], [-3.72, 7.01, 30.24], [-0.15, 7.73, 30.19], [-2.17, 8.45, 29.08], [-3.18, 5.02, 28.83], [-5.0, 5.62, 27.39], [-1.66, 6.51, 27.71], [-3.48, 7.65, 26.01], [-6.06, 9.85, 44.32], [-6.8, 4.2, 42.52], [-5.63, 7.76, 42.73], [-7.69, 8.38, 41.55], [-4.19, 9.07, 41.29], [-6.21, 9.73, 40.11], [-4.68, 3.64, 40.21], [-5.69, 7.71, 38.28], [-6.72, 4.28, 38.28], [-4.19, 9.07, 36.39], [-7.69, 8.38, 36.39], [-4.73, 3.6, 35.15], [-6.17, 9.76, 35.15], [-5.68, 7.72, 33.92], [-6.71, 4.3, 33.92], [-7.68, 8.4, 32.02], [-4.18, 9.08, 32.02], [-6.19, 9.81, 30.06], [-4.76, 3.7, 30.13], [-6.65, 4.31, 28.68], [-5.69, 7.7, 29.09], [-7.66, 8.35, 27.88], [-4.21, 9.04, 27.91], [-6.17, 8.77, 25.97], [-10.58, 5.74, 44.32], [-9.26, 6.94, 42.52], [-8.1, 10.5, 42.73], [-10.16, 11.12, 41.55], [-8.72, 4.96, 41.29], [-10.73, 5.62, 40.11], [-7.15, 6.38, 40.21], [-8.16, 10.45, 38.28], [-9.18, 7.02, 38.28], [-8.72, 4.96, 36.39], [-10.15, 11.12, 36.39], [-7.2, 6.34, 35.15], [-10.69, 5.65, 35.15], [-8.15, 10.46, 33.92], [-9.17, 7.04, 33.92], [-10.14, 11.14, 32.02], [-8.7, 4.97, 32.02], [-10.73, 5.57, 30.11], [-7.24, 6.26, 30.15], [-9.2, 6.98, 28.96], [-8.13, 10.46, 28.76], [-10.15, 11.12, 27.41], [-8.61, 4.91, 27.36], [-9.4, 8.43, 25.98], [-13.05, 8.48, 44.32], [-11.73, 9.68, 42.52], [-12.62, 6.39, 42.73], [-0.29, 0.16, 41.55], [-11.18, 7.7, 41.29], [-13.2, 8.36, 40.11], [-9.62, 9.12, 40.21], [-12.68, 6.34, 38.28], [-11.65, 9.77, 38.28], [-11.18, 7.7, 36.39], [-0.28, 0.16, 36.39], [-9.66, 9.08, 35.15], [-13.16, 8.39, 35.15], [-12.67, 6.35, 33.92], [-11.64, 9.78, 33.92], [-0.27, 0.17, 32.02], [-11.17, 7.71, 32.02], [-13.12, 8.41, 30.09], [-9.68, 9.11, 30.05], [-11.66, 9.8, 28.8], [-12.7, 6.34, 28.87], [-0.23, 0.28, 27.74], [-11.13, 7.72, 27.78], [-12.88, 8.18, 25.93]], "relaxed_positions_A": [[-10.28, 7.26, 6.88], [-8.23, 8.26, 7.02], [-10.28, 11.66, 7.94], [-10.28, 7.98, 8.98], [-8.23, 9.15, 9.23], [-10.28, 6.24, 10.62], [-8.23, 7.43, 10.92], [-10.28, 10.55, 11.89], [-10.28, 6.82, 12.87], [-8.23, 7.96, 13.23], [-10.28, 5.06, 14.47], [-12.34, 6.2, 14.83], [-10.28, 9.32, 15.81], [-10.28, 5.59, 16.79], [-12.34, 6.73, 17.15], [-8.23, 10.68, 18.4], [-10.28, 11.82, 18.76], [-10.28, 8.09, 19.74], [-8.21, 11.21, 20.72], [-10.29, 12.39, 21.04], [-8.2, 9.59, 22.44], [-10.24, 10.68, 22.73], [-10.36, 6.89, 23.48], [-8.16, 10.37, 24.77], [-10.29, 11.45, 24.99], [-6.17, 7.26, 6.88], [-4.11, 8.26, 7.02], [-8.23, 4.81, 7.94], [-6.17, 7.98, 8.98], [-4.11, 9.15, 9.23], [-6.17, 6.24, 10.62], [-4.11, 7.43, 10.92], [-6.17, 10.55, 11.89], [-6.17, 6.82, 12.87], [-4.11, 7.96, 13.23], [-6.17, 5.06, 14.47], [-8.23, 6.2, 14.83], [-6.17, 9.32, 15.81], [-6.17, 5.59, 16.79], [-8.23, 6.73, 17.15], [-6.17, 3.83, 18.4], [-8.23, 4.97, 18.76], [-6.17, 8.09, 19.74], [-6.17, 4.34, 20.73], [-8.21, 5.55, 21.03], [-4.14, 9.56, 22.46], [-6.17, 10.72, 22.74], [-6.11, 6.83, 23.53], [-6.25, 3.39, 24.82], [-8.27, 4.79, 24.96], [-0.0, 0.4, 6.88], [-12.34, 8.26, 7.02], [0.0, 4.81, 7.94], [0.0, 1.13, 8.98], [-12.34, 9.15, 9.23], [-12.34, 13.09, 10.62], [-12.34, 7.43, 10.92], [0.0, 3.7, 11.89], [-12.34, 13.67, 12.87], [-12.34, 7.96, 13.23], [-12.34, 11.91, 14.47], [0.0, 6.2, 14.83], [0.0, 2.47, 15.81], [-12.34, 12.44, 16.79], [0.0, 6.73, 17.15], [-12.34, 10.68, 18.4], [0.0, 4.97, 18.76], [0.0, 1.23, 19.74], [-12.33, 11.19, 20.72], [-0.0, 5.5, 21.06], [-12.31, 9.55, 22.41], [0.02, 3.77, 22.77], [2.0, 6.82, 23.52], [-12.25, 10.27, 24.7], [0.01, 4.37, 25.06], [-2.06, 7.26, 6.88], [-2.06, 1.4, 7.02], [-4.11, 4.81, 7.94], [-2.06, 7.98, 8.98], [-2.06, 2.3, 9.23], [-2.06, 6.24, 10.62], [-0.0, 7.43, 10.92], [-4.11, 3.7, 11.89], [-2.06, 6.82, 12.87], [-2.06, 1.11, 13.23], [-2.06, 5.06, 14.47], [-4.11, 6.2, 14.83], [-4.11, 2.47, 15.81], [-2.06, 5.59, 16.79], [-4.11, 6.73, 17.15], [-2.06, 3.83, 18.4], [-4.11, 4.97, 18.76], [-2.06, 8.09, 19.74], [-2.07, 4.32, 20.74], [-4.1, 5.5, 21.07], [-2.06, 2.68, 22.45], [-4.15, 3.79, 22.82], [-1.99, 6.78, 23.46], [-2.04, 3.37, 24.73], [-4.19, 4.28, 25.15], [-1.14, 4.36, 44.33], [0.18, 5.56, 42.53], [-0.71, 2.26, 42.74], [-2.78, 2.88, 41.57], [0.72, 3.57, 41.3], [-1.29, 4.23, 40.12], [-12.1, 11.85, 40.22], [-0.77, 2.21, 38.3], [0.26, 5.64, 38.3], [0.73, 3.57, 36.4], [-2.77, 2.89, 36.4], [-12.15, 11.8, 35.17], [-1.25, 4.27, 35.17], [-0.76, 2.23, 33.93], [0.27, 5.65, 33.93], [-2.76, 2.9, 32.04], [0.74, 3.58, 32.04], [-1.22, 4.29, 30.14], [-12.15, 11.77, 30.09], [0.27, 5.69, 28.86], [-0.77, 2.27, 28.9], [-2.83, 2.95, 27.75], [0.63, 3.66, 27.49], [-2.14, 1.1, 25.98], [-3.61, 7.1, 44.33], [-2.29, 8.3, 42.53], [-3.18, 5.0, 42.74], [-5.25, 5.62, 41.57], [-1.74, 6.31, 41.3], [-3.76, 6.97, 40.12], [-0.18, 7.74, 40.22], [-3.24, 4.95, 38.3], [-2.21, 8.38, 38.3], [-1.74, 6.31, 36.4], [-5.24, 5.63, 36.4], [-0.22, 7.69, 35.17], [-3.72, 7.01, 35.17], [-3.23, 4.97, 33.93], [-2.2, 8.39, 33.93], [-5.23, 5.64, 32.04], [-1.73, 6.32, 32.04], [-3.73, 6.99, 30.23], [-0.18, 7.71, 30.17], [-2.19, 8.43, 29.05], [-3.18, 4.99, 28.88], [-5.03, 5.64, 27.5], [-1.67, 6.46, 27.71], [-3.53, 7.53, 26.05], [-6.08, 9.84, 44.33], [-6.82, 4.19, 42.53], [-5.65, 7.74, 42.74], [-7.71, 8.36, 41.57], [-4.21, 9.05, 41.3], [-6.23, 9.71, 40.12], [-4.7, 3.63, 40.22], [-5.71, 7.69, 38.3], [-6.74, 4.27, 38.3], [-4.21, 9.05, 36.4], [-7.71, 8.37, 36.4], [-4.75, 3.58, 35.17], [-6.19, 9.75, 35.17], [-5.7, 7.71, 33.93], [-6.73, 4.28, 33.93], [-7.7, 8.38, 32.04], [-4.2, 9.06, 32.04], [-6.2, 9.79, 30.08], [-4.76, 3.66, 30.14], [-6.66, 4.28, 28.74], [-5.7, 7.69, 29.08], [-7.67, 8.34, 27.86], [-4.21, 9.02, 27.88], [-6.16, 8.78, 25.98], [-10.6, 5.73, 44.33], [-9.28, 6.93, 42.53], [-8.12, 10.48, 42.74], [-10.18, 11.1, 41.57], [-8.74, 4.94, 41.3], [-10.75, 5.6, 40.12], [-7.17, 6.37, 40.22], [-8.18, 10.43, 38.3], [-9.2, 7.01, 38.3], [-8.73, 4.94, 36.4], [-10.17, 11.11, 36.4], [-7.22, 6.32, 35.17], [-10.71, 5.64, 35.17], [-8.17, 10.45, 33.93], [-9.19, 7.02, 33.93], [-10.16, 11.12, 32.04], [-8.72, 4.95, 32.04], [-10.74, 5.57, 30.11], [-7.25, 6.24, 30.15], [-9.2, 6.97, 28.95], [-8.14, 10.44, 28.79], [-10.15, 11.13, 27.46], [-8.62, 4.93, 27.43], [-9.43, 8.48, 26.01], [-13.07, 8.47, 44.33], [-11.75, 9.67, 42.53], [-12.64, 6.37, 42.74], [-0.31, 0.14, 41.57], [-11.2, 7.68, 41.3], [-13.22, 8.34, 40.12], [-9.64, 9.11, 40.22], [-12.7, 6.32, 38.3], [-11.67, 9.75, 38.3], [-11.2, 7.68, 36.4], [-0.3, 0.14, 36.4], [-9.68, 9.06, 35.17], [-13.18, 8.38, 35.17], [-12.69, 6.34, 33.93], [-11.66, 9.76, 33.93], [-0.29, 0.16, 32.04], [-11.19, 7.69, 32.04], [-13.16, 8.4, 30.08], [-9.7, 9.08, 30.05], [-11.67, 9.78, 28.82], [-12.7, 6.33, 28.89], [-0.25, 0.24, 27.73], [-11.15, 7.71, 27.77], [-12.91, 8.18, 25.97]], "largest_force_eV_per_A": 0.074}, "notes_on_the_results": {"warnings": ["The slab of La₂O₂Te carries a field, by which its levels are put 0.20 eV higher at the interface than in its middle. The values are less sure for that.", "The slab of KPrO₂ carries a field, by which its levels are put 0.56 eV lower at the interface than in its middle. The values are less sure for that.", "Alone, the slab of KPrO₂ has states deep in its gap, as a face that isn't fully reconstructed does. Its bare levels, the dipole and the work may therefore be far from a real surface's, and so may the line-up where the crystals hardly bond.", "The joined cell has next to no gap in r²SCAN, so the offsets depend on how the states there are filled.", "The joined cell has rearranged, moving an atom of K in KPrO₂ by 4.1 Å, and another search could end elsewhere."]}, "run_times": ["structure search with the learned potential PET-MAD and D3 (220 atoms): 390 s on 16 vCPUs (Intel Xeon).", "r²SCAN+rVV10 potentials and edges of a bulk crystal in our DFT code, 2 runs (4 to 5 atoms): 6 to 7 s each on 16 vCPUs (AMD EPYC).", "HSE06 band edges of a bulk crystal in our DFT code (5 atoms): 17 s on 16 vCPUs (Intel Xeon).", "HSE06 band edges of a bulk crystal in our DFT code (4 atoms): 38 s on 16 vCPUs (AMD EPYC).", "r²SCAN+rVV10 relaxation of a slab in our DFT code (220 atoms): 7,361 s on 16 vCPUs (AMD EPYC).", "r²SCAN+rVV10 single point of a slab in our DFT code (220 atoms): 2,625 s on 60 vCPUs (AMD EPYC).", "r²SCAN+rVV10 relaxation of a slab in our DFT code, 2 runs (100 to 120 atoms): 112 to 264 s each on 16 vCPUs (Intel Xeon).", "r²SCAN+rVV10 single point of a slab in our DFT code, 2 runs (100 to 120 atoms): 60 to 63 s each on 16 vCPUs (AMD EPYC, Intel Xeon).", "r²SCAN+rVV10 single point of a slab in our DFT code, with no result as it stopped with an error, 2 runs: 762 to 1,094 s each on 16 vCPUs (AMD EPYC)."]}